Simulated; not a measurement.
{"material": "amorphous La₅₀Si₅₀ oxide", "family": "silicate, aluminate and oxynitride glasses", "design": {"Al": 0, "Mg": 0, "Sr": 0, "La": 50, "Y": 0, "Sc": 0, "Ta": 0, "Ti": 0, "nitrogen": 0}, "nominal_atomic_percent": {"La": 18.18, "Si": 18.18, "O": 63.64}, "method": "One small cell of this glass, which a learned potential quenched from the melt. r²SCAN in the DFT code relaxed the atoms without spin, in a cell whose volume the potential had set, and HSE06 was run on the result. A gap lies between a cell's highest filled and lowest empty levels at Γ, so tail and defect states count. The formation energy is from the elements' crystals and O₂ and N₂ molecules, with no correction. The quench is many orders of magnitude faster than any real melt's, and the glass has no hydrogen or pores, so a deposited film may be denser or lighter. This composition may crystallise or unmix when it is really melted.", "check_against_measurements": "None of these values has been checked against measurements.", "atoms_in_the_cell": {"La": 14, "O": 49, "Si": 14}, "shows_crystalline_order": false, "formation_energy_ev_per_atom": -3.363, "r2scan_gap_ev": 4.346, "hse06_gap_ev": 5.491, "relaxation": {"converged": true, "steps": 9, "energy_change_ev": -0.138, "largest_force_left_ev_per_angstrom": 0.032}, "structure_from_the_learned_potential": {"cubic_cell_side_angstrom": 10.44, "positions_angstrom": {"La": [[8.128, 9.199, 2.514], [1.621, 2.764, 7.338], [3.783, 1.543, 3.753], [8.993, 2.909, 10.235], [6.438, 1.038, 6.916], [10.193, 2.178, 3.688], [5.404, 7.857, 7.63], [2.934, 5.356, 9.575], [4.902, 1.433, 10.42], [8.978, 6.249, 8.587], [9.938, 9.682, 6.579], [7.022, 5.71, 2.168], [5.67, 4.446, 5.973], [1.23, 6.322, 5.839]], "O": [[1.971, 9.77, 7.719], [9.84, 9.946, 4.156], [8.236, 3.599, 2.322], [0.95, 8.75, 2.373], [2.339, 4.27, 1.412], [9.441, 3.78, 8.007], [7.967, 1.154, 3.158], [8.346, 9.802, 0.36], [1.395, 8.606, 5.055], [0.348, 2.391, 1.372], [2.694, 6.013, 3.58], [7.672, 8.099, 8.835], [4.925, 10.279, 2.186], [7.083, 1.926, 0.752], [4.326, 8.139, 3.678], [10.226, 4.168, 5.529], [5.294, 5.594, 3.815], [3.661, 1.289, 8.292], [2.151, 4.915, 7.453], [3.969, 6.604, 5.828], [4.774, 3.993, 10.384], [6.13, 10.138, 9.095], [7.807, 7.202, 3.971], [3.235, 7.653, 8.781], [2.494, 1.09, 5.967], [5.695, 2.742, 2.833], [0.627, 7.606, 8.175], [2.984, 1.742, 1.275], [9.06, 6.93, 1.519], [1.316, 6.782, 0.788], [9.932, 1.765, 6.305], [7.316, 4.907, 9.977], [0.379, 5.282, 2.714], [7.042, 6.412, 6.487], [6.294, 2.903, 8.511], [4.993, 2.323, 5.697], [8.543, 0.19, 8.281], [6.082, 7.904, 1.719], [2.029, 3.429, 3.864], [4.522, 9.833, 6.644], [9.432, 7.258, 6.17], [3.435, 8.216, 1.285], [10.07, 5.047, 0.032], [7.697, 3.162, 5.99], [1.516, 9.152, 10.212], [1.62, 0.536, 3.527], [5.234, 5.385, 8.291], [7.483, 9.002, 5.959], [1.737, 3.058, 9.673]], "Si": [[7.91, 7.459, 5.562], [10.352, 6.017, 1.296], [4.74, 8.689, 2.178], [5.952, 4.293, 9.301], [1.918, 4.717, 2.929], [3.242, 0.244, 7.122], [1.836, 8.303, 1.116], [7.163, 2.324, 2.354], [1.856, 8.497, 8.743], [7.704, 9.672, 9.342], [4.118, 6.626, 4.224], [9.223, 3.275, 6.459], [0.966, 9.545, 3.817], [1.834, 2.753, 0.822]]}}, "structure_relaxed_by_dft": {"cubic_cell_side_angstrom": 10.44, "positions_angstrom": {"La": [[7.978, 9.269, 2.536], [1.618, 2.749, 7.348], [3.792, 1.537, 3.754], [8.981, 2.867, 10.263], [6.473, 1.071, 6.894], [10.156, 2.15, 3.693], [5.427, 7.896, 7.652], [2.94, 5.333, 9.593], [4.906, 1.4, 10.41], [8.98, 6.224, 8.61], [9.917, 9.661, 6.593], [7.028, 5.695, 2.168], [5.651, 4.447, 5.983], [1.24, 6.321, 5.847]], "O": [[1.998, 9.762, 7.693], [9.796, 9.992, 4.131], [8.242, 3.584, 2.325], [0.901, 8.784, 2.352], [2.378, 4.239, 1.419], [9.409, 3.735, 8.036], [7.905, 1.174, 3.192], [8.273, 9.815, 0.399], [1.33, 8.603, 5.019], [0.371, 2.38, 1.369], [2.691, 6.013, 3.553], [7.746, 8.114, 8.816], [5.096, 10.236, 2.247], [7.067, 1.935, 0.761], [4.326, 8.124, 3.674], [10.289, 4.185, 5.625], [5.291, 5.592, 3.827], [3.692, 1.26, 8.295], [2.166, 4.907, 7.48], [3.899, 6.587, 5.814], [4.786, 3.957, 10.385], [6.153, 10.108, 9.047], [7.786, 7.218, 3.971], [3.253, 7.663, 8.813], [2.518, 1.102, 5.965], [5.672, 2.774, 2.837], [0.657, 7.597, 8.138], [3.002, 1.701, 1.294], [9.058, 6.902, 1.484], [1.332, 6.804, 0.797], [9.892, 1.758, 6.278], [7.315, 4.893, 9.994], [0.388, 5.258, 2.697], [7.009, 6.456, 6.48], [6.311, 2.918, 8.492], [5.014, 2.309, 5.693], [8.589, 0.216, 8.335], [5.996, 7.807, 1.646], [2.026, 3.437, 3.889], [4.55, 9.833, 6.608], [9.422, 7.242, 6.167], [3.391, 8.373, 1.284], [10.138, 5.033, 0.014], [7.713, 3.23, 5.95], [1.468, 9.157, 10.17], [1.61, 0.545, 3.535], [5.237, 5.404, 8.324], [7.518, 9.028, 5.958], [1.795, 3.033, 9.679]], "Si": [[7.908, 7.472, 5.555], [10.368, 6.009, 1.285], [4.736, 8.669, 2.177], [5.953, 4.287, 9.306], [1.928, 4.704, 2.919], [3.275, 0.246, 7.101], [1.794, 8.353, 1.098], [7.133, 2.342, 2.36], [1.875, 8.499, 8.723], [7.727, 9.679, 9.346], [4.113, 6.617, 4.22], [9.227, 3.282, 6.474], [0.91, 9.566, 3.797], [1.862, 2.718, 0.828]]}}, "run_times": ["a learned potential's quench at 7 K/ps in LAMMPS, 4 melts to a run, 4 runs (399 to 404 atoms): 3,505 to 3,559 s each on 4 vCPUs (AMD EPYC).", "a learned potential's quench of 6 small cells in LAMMPS (77 atoms): 279 s on 4 vCPUs (Intel Xeon).", "r²SCAN relaxation, 6 runs (77 atoms): 48 to 97 s each on 16 vCPUs (Intel Xeon).", "r²SCAN single point, 6 runs (77 atoms): 17 to 27 s each on 16 vCPUs (Intel Xeon).", "HSE06 single point, 6 runs (77 atoms): 116 to 242 s each on 16 vCPUs (Intel Xeon)."]}